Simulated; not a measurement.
{"formula": "TlGd(CO3)2", "space_group": "C2/c", "property": "Bader charges", "method": {"name": "r²SCAN, with Bader's analysis of the density", "program": "our DFT code", "known_error": "In our tests on over 100 crystals, our DFT code's and VASP's mean charges of an element differed by 0.01 e in the median, and by about 0.3 e at most, in perchlorates, where our DFT code's match a calculation with all the electrons."}, "notes": ["A Bader charge is not an oxidation state: in a salt it's usually smaller, and in an alloy it also counts how the atoms share the space.", "Our own script averages the atoms' charges, and gives any maximum of the density on a bond between two like atoms of a non-metal or metalloid to those atoms.", "The values leave out spin–orbit coupling.", "The remaining notes are on the crystal's structure and ground state.", "The gap in r²SCAN is typically 20 to 30% too narrow, by our tests.", "With spin–orbit coupling a gap in r²SCAN is usually too narrow, so it needn't be nearer the real one than the gap without.", "r²SCAN can choose the wrong magnetic order, or give one to a crystal that really has none."], "caution": "The crystal's structure or ground state is in some doubt; see the notes after the results.", "structure": {"cell": {"a": 8.849, "b": 9.452, "c": 7.11, "beta": 111.29}, "sites": [["Tl", "4e", 0, 0.1092, 0.25], ["Gd", "4e", 0, 0.5992, 0.25], ["C", "8f", 0.2273, 0.3779, 0.2519], ["O", "8f", 0.0854, 0.3812, 0.1062], ["O", "8f", 0.1719, 0.22, 0.7342], ["O", "8f", 0.2433, 0.0211, 0.6186]], "relaxed_in": "r²SCAN", "starting_structure": "a guess, made by putting other elements into another crystal's structure, and relaxing or resizing it with learned potentials"}, "values": {"mean_charges_e": {"Tl": 0.85, "Gd": 2.3, "C": 2.36, "O": -1.31}, "mean_basin_volumes_Å3": {"Tl": 28.3, "Gd": 14.3, "C": 3.1, "O": 15.0}}, "ground_state": {"method": "r²SCAN", "program": "our DFT code", "energy_above_hull_meV_per_atom": 0, "magnetic_order": "antiferromagnetic", "kind_of_order_is_decided_in_this_method": false}, "notes_on_the_results": {"notes": ["The remaining notes are on the crystal's structure and ground state.", "The magnetic order is undecided, since the lowest states are too close to rank with confidence."]}, "run_times": {"this_property": ["Our DFT code, r²SCAN single point with Bader charges (20 atoms, 144 k-points, spin-polarised): 81 s on 16 vCPUs (Intel Xeon)."]}}